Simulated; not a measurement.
{"material": "I4₁/amd YSi₂(101) on Fm-3m ZrO₂(111)", "family": "metals on semiconductors and insulators", "design": {"substrate": "ZrO2 Fm-3m", "film": "YSi2", "fit": 1}, "method": "One abrupt interface between two stoichiometric slabs in vacuum, at 0 K, with the film strained to the substrate. Indices are on the axes of each space group's standard setting. Each crystal was relaxed beforehand in r²SCAN+rVV10 in VASP. The learned potential PET-MAD ranked its faces and endings, and with D3 chose the arrangement, and but for magnetic metals and some other magnets set the film's thinning and inner displacements and each slab's far face, which DFT holds as they are. r²SCAN+rVV10 in our DFT code (PAW, 480 eV, dipole correction) relaxed up to 6 Å on each side of the interface, and the same atoms of each slab alone, for up to three pairs of endings. The values are those of the pair with the highest work of separation less the cost of its two cuts, which is the potential's less what the bare slabs gain in DFT. Band edges are those of the unstrained bulk crystals in HSE06, plus any spin–orbit shift from r²SCAN in VASP, lined up by the atoms' potentials in each slab's middle, and followed to the interface along any field there.", "check_against_measurements": {"summary": "The barriers were compared with published measurements on 249 pairs, whatever face was measured and with a pair's two barriers related by its measured gap, and were 0.45 eV off for electrons and 0.53 for holes (root mean square), with the largest misses on wide gaps. Their differences between two substrates under one metal beat predicting none, though for electrons only narrowly without the gaps of over 5 eV, but those between two metals on one substrate didn't: they were 0.44 eV off against 0.38, though 70% of those measured at 0.2 eV or more had the right sign. The works were compared with those of 62 pairs, mostly from liquid drops on ceramics or glass and then raised by 28% (the median by which the solid metals' calculated surface energies exceed their liquids' measured surface tensions), and were 0.76 J/m² too high on average, most of all on nitrides, SiC and diamond, and their differences were worse than predicting none (1.04 against 0.54 J/m²). The dipole is unchecked. Where two metals' barriers were calculated to differ by 0.65 eV or more, the measured difference was typically a third of that, so a ranking of metals is the calculation's, and may not hold in real contacts. The 25 electron barriers that were calculated at 0.6 eV or less, with 1.5 eV or more for holes, were 0.5 eV too low on average. About a fifth of the library was added after this comparison: most of its magnets, ordered alloys and semimetals, every crystal of over 24 atoms, and those with Pr, Nd or a noble gas. Eleven electron barriers with those metals, seven of them Cr's, were then 0.77 eV off, or 0.43 without Cr on BN, which was 2.2 eV too low. Three more were stopped unfinished.", "properties": {"electron barrier": {"bar": "missed, with an error in a change of substrate of 0.63 eV, against a bar of 0.40 and 1.31 for predicting no change", "least_change_taken_as_resolved": "0.65 eV"}, "hole barrier": {"bar": "missed, with an error in a change of substrate of 0.80 eV, against a bar of 0.40 and 1.71 for predicting no change", "least_change_taken_as_resolved": "0.8 eV"}}, "failed": {"a barrier's change between two metals on one substrate": "an error of 0.44 eV, against a bar of 0.40 and 0.38 for predicting no change", "work of separation": "an error in a change of 1.04 J/m², against a bar of 0.45 and 0.54 for predicting no change"}}, "known_limit": "Against measurements of liquid metals on crystals with a gap, this method's works of separation did worse than predicting no change. They are those of ideal, clean faces, and can be many times the measured ones, above all on diamond, SiC and nitrides. Our DFT code often warns that a k-mesh, which is shifted off Γ, lacks the crystal's symmetry. For 107 bulk crystals with that warning, the HSE06 gaps were within 0.1 eV of VASP's. Its effect on the slabs is untested.", "warnings": ["Nothing tests how far the two crystals would react in time, or whether this interface could be grown. Other faces, endings or oxygen contents can give very different values."], "caution": "Some of these results are doubtful; see the notes after them.", "substrate": {"formula": "ZrO2", "space_group": "Fm-3m", "lattice_lengths_A": [5.081, 5.081, 5.081], "face": "(111)", "cells_in_the_ending": 1, "outer_planes_before_relaxing": "O, Zr at 0.7 Å, O at 1.5 Å, O at 2.9 Å", "on_the_relaxed_bare_face": "each element's outermost atom lies at a depth of 0.0 Å for O and 0.8 Å for Zr", "hse06_gap_eV": 5.0, "r2scan_rvv10_gap_without_spin_orbit_coupling_eV": 3.89, "spin_orbit_coupling_included": true, "bare_ionisation_energy_eV": 7.88, "bare_electron_affinity_eV": 2.89}, "film": {"formula": "YSi2", "space_group": "I4_1/amd", "lattice_lengths_A": [3.953, 3.953, 14.593], "face": "(101)", "cells_in_the_ending": 1, "outer_planes_before_relaxing": "Si, Y at 0.6 Å, Y at 1.6 Å, Si at 2.2 Å", "on_the_relaxed_bare_face": "each element's outermost atom lies at a depth of 0.0 Å for Si and 0.7 Å for Y", "note": "The lattice lengths are the unstrained crystal's, and the bare levels the strained film's.", "bare_work_function_eV": 3.71}, "fit": "3 cells of YSi₂(101) on 8 of ZrO₂(111), with [13-1] along [2-31], in 89.4 Å² and 240 atoms; the film is strained by +5.0% and −5.0% in the plane and +0.5% along its normal", "values": {"electron_barrier_eV": 0.68, "hole_barrier_eV": 4.31, "work_of_separation_J_per_m2": 0.98, "shortest_distance_across_A": 1.76, "interface_dipole_eV": 0.14}, "standard_errors": {}, "definitions": {"electron_barrier_eV": "The substrate's conduction edge less the Fermi level.", "hole_barrier_eV": "The Fermi level less the substrate's valence edge.", "work_of_separation_J_per_m2": "The energy to part the interface into two relaxed slabs, with the film still strained.", "shortest_distance_across_A": "The shortest distance between an atom of the substrate and one of the film.", "interface_dipole_eV": "How far joining raises the film's levels against the substrate's, from where a common vacuum level puts them."}, "search": ["the learned potential PET-MAD, with D3's dispersion, relaxed 48 placings of 3 pairs of endings, and has a work of separation of 1.27 J/m² for this one", "ZrO₂ ends, before relaxing and in one cell of its face, in O, Zr at 0.7 Å, O at 1.5 Å, O at 2.9 Å", "YSi₂ ends, before relaxing and in one cell of its face, in Si, Y at 0.6 Å, Y at 1.6 Å, Si at 2.2 Å"], "other_endings": ["in the same DFT with YSi₂ ending in Y, Si at 0.6 Å, Si at 1.3 Å, Si at 1.6 Å, which ranks 0.07 J/m² behind: electron barrier 0.51 eV, hole barrier 4.49 eV, dipole −0.60 eV and work of separation 0.90 J/m², with a bare work function of 2.80 eV for YSi₂ and Y–O nearest across (its joined cell's furthest atom, of Zr, moved 0.72 Å)", "in the same DFT with YSi₂ ending in Si, Si at 0.3 Å, Si at 1.0 Å, Y at 1.6 Å, which ranks 0.27 J/m² behind: electron barrier 0.56 eV, hole barrier 4.44 eV, dipole +1.33 eV and work of separation 0.72 J/m², with a bare work function of 4.77 eV for YSi₂ and Si–O nearest across (its joined cell's furthest atom, of O, moved 0.71 Å)"], "bonding": "shortest distance across 1.76 Å (Si–O, the film's atom first); contacts within 1.17 times their covalent radii and 0.7 Å of both atoms' shortest: Si–O 1.1 per nm² at 1.76 Å, Y–O 4.5 per nm² at 2.17–2.86 Å, Si–Zr 2.2 per nm² at 3.01–3.03 Å", "structure": {"cell_A": [[-1.796, 9.334, 0.0], [-8.982, -3.111, 0.0], [0.0, 0.0, 50.4]], "symbols": "O Zr O O Zr O O Zr O O Zr O O Zr O O Zr O O Zr O O Zr O O Zr O O Zr O O Zr O O Zr O O Zr O O Zr O O Zr O O Zr O O Zr O O Zr O O Zr O O Zr O O Zr O O Zr O O Zr O O Zr O O Zr O O Zr O O Zr O O Zr O O Zr O O Zr O O Zr O O Zr O O Zr O O Zr O O Zr O O Zr O O Zr O O Zr O O Zr O O Zr O O Zr O O Zr O O Zr O O Zr O O Zr O O Zr O O Zr O O Zr O O Zr O O Zr O O Zr O O Zr O O Zr O O Zr O O Zr O O Zr O Si Si Si Y Y Si Si Si Si Y Y Si Si Si Si Y Y Si Si Si Si Y Y Si Si Si Si Y Y Si Si Si Si Y Y Si Si Si Si Y Y Si Si Si Si Y Y Si Si Si Si Y Y Si Si Si Si Y Y Si Si Si Si Y Y Si Si Si Si Y Y Si", "substrate_atoms": 168, "positions_from_the_learned_potential_A": [[-7.18, 2.07, 7.4], [-7.19, -0.01, 8.19], [-5.39, 1.04, 8.93], [-7.18, -0.0, 10.34], [-5.39, 1.03, 11.08], [-7.18, 2.07, 11.81], [-5.39, 1.04, 13.28], [-7.19, 2.07, 14.02], [-7.19, 0.0, 14.75], [-7.19, 2.07, 16.22], [-7.19, 0.0, 16.95], [-5.39, 1.04, 17.68], [-7.19, 0.0, 19.15], [-5.39, 1.04, 19.88], [-7.19, 2.07, 20.62], [-5.41, 1.04, 22.06], [-7.15, 2.08, 22.79], [-7.13, 0.07, 23.61], [-7.22, 2.3, 25.01], [-7.23, 0.06, 25.68], [-5.52, 0.96, 26.35], [-8.98, 5.19, 7.4], [-8.98, 3.1, 8.19], [-7.18, 4.15, 8.93], [-8.98, 3.11, 10.34], [-7.19, 4.15, 11.08], [-8.98, 5.18, 11.81], [-7.19, 4.15, 13.28], [-8.98, 5.19, 14.02], [-8.98, 3.11, 14.75], [-8.98, 5.19, 16.22], [-8.98, 3.11, 16.95], [-7.19, 4.15, 17.68], [-8.98, 3.11, 19.15], [-7.19, 4.15, 19.88], [-8.98, 5.19, 20.62], [-7.14, 4.11, 22.14], [-8.99, 5.18, 22.75], [-9.07, 3.2, 23.58], [-8.87, 5.16, 25.39], [-9.1, 3.02, 25.7], [-7.03, 5.47, 27.58], [-3.59, 2.07, 7.4], [-3.59, -0.01, 8.19], [-1.79, 1.04, 8.93], [-3.59, -0.0, 10.34], [-1.8, 1.03, 11.08], [-3.59, 2.07, 11.81], [-1.8, 1.04, 13.28], [-3.59, 2.07, 14.02], [-3.59, 0.0, 14.75], [-3.59, 2.07, 16.22], [-3.59, 0.0, 16.95], [-1.8, 1.04, 17.68], [-3.59, 0.0, 19.15], [-1.8, 1.04, 19.88], [-3.59, 2.07, 20.62], [-1.74, 0.99, 22.14], [-3.58, 2.06, 22.74], [-3.66, 0.05, 23.55], [-3.44, 2.03, 25.24], [-3.7, -0.09, 25.73], [-1.21, 1.54, 26.89], [-5.39, 5.19, 7.4], [-5.39, 3.1, 8.19], [-3.59, 4.15, 8.93], [-5.39, 3.11, 10.34], [-3.6, 4.15, 11.08], [-5.39, 5.18, 11.81], [-3.59, 4.15, 13.28], [-5.39, 5.19, 14.02], [-5.39, 3.11, 14.75], [-5.39, 5.19, 16.22], [-5.39, 3.11, 16.95], [-3.59, 4.15, 17.68], [-5.39, 3.11, 19.15], [-3.59, 4.15, 19.88], [-5.39, 5.19, 20.62], [-3.6, 4.22, 22.13], [-5.41, 5.18, 22.79], [-5.26, 3.02, 23.6], [-5.6, 5.03, 25.09], [-5.27, 2.96, 25.74], [-3.73, 4.31, 26.77], [-5.39, -1.04, 7.4], [-7.19, 6.21, 8.19], [-5.39, 7.26, 8.93], [-7.18, 6.22, 10.34], [-5.39, 7.26, 11.08], [-5.39, -1.04, 11.81], [-5.39, 7.26, 13.28], [-5.39, -1.04, 14.02], [-7.19, 6.22, 14.75], [-5.39, -1.04, 16.22], [-7.19, 6.22, 16.95], [-5.39, 7.26, 17.68], [-7.19, 6.22, 19.15], [-5.39, 7.26, 19.88], [-5.39, -1.04, 20.62], [-5.37, 7.25, 22.14], [-5.37, -1.03, 22.74], [-7.25, 6.2, 23.51], [-5.38, -1.1, 24.97], [-7.15, 6.31, 25.67], [-5.31, 7.29, 26.48], [-8.98, -1.04, 7.4], [-1.8, 9.33, 8.19], [-7.18, -2.08, 8.93], [-10.78, 6.22, 10.34], [-7.19, -2.08, 11.08], [-8.98, -1.04, 11.81], [-7.19, -2.07, 13.28], [-8.98, -1.04, 14.02], [-0.0, 0.0, 14.75], [-8.98, -1.04, 16.22], [-0.0, 0.0, 16.95], [-7.19, -2.07, 17.68], [-0.0, 0.0, 19.15], [-7.19, -2.07, 19.88], [-8.98, -1.04, 20.62], [-7.19, -2.03, 22.09], [-8.96, -1.06, 22.74], [-10.65, 6.11, 23.6], [-8.94, -1.09, 24.87], [-8.94, -3.03, 25.86], [-7.15, -1.82, 26.78], [-1.79, 5.19, 7.4], [-1.8, 3.1, 8.19], [-8.98, 1.04, 8.93], [-1.8, 3.11, 10.34], [-8.99, 1.03, 11.08], [-1.8, 5.18, 11.81], [-8.98, 1.04, 13.28], [-1.8, 5.19, 14.02], [-1.8, 3.11, 14.75], [-1.8, 5.19, 16.22], [-1.8, 3.11, 16.95], [-8.98, 1.04, 17.68], [-1.8, 3.11, 19.15], [-8.98, 1.04, 19.88], [-1.8, 5.19, 20.62], [-8.97, 1.05, 22.16], [-1.79, 5.19, 22.76], [-1.82, 3.07, 23.51], [-1.83, 5.09, 25.01], [-1.64, 3.07, 25.6], [-8.94, 1.0, 26.5], [-3.59, 8.3, 7.4], [-3.59, 6.21, 8.19], [-1.79, 7.26, 8.93], [-3.59, 6.22, 10.34], [-1.8, 7.26, 11.08], [-3.59, 8.3, 11.81], [-1.8, 7.26, 13.28], [-3.59, 8.3, 14.02], [-3.59, 6.22, 14.75], [-3.59, 8.3, 16.22], [-3.59, 6.22, 16.95], [-1.8, 7.26, 17.68], [-3.59, 6.22, 19.15], [-1.8, 7.26, 19.88], [-3.59, 8.3, 20.62], [-1.88, 7.22, 22.09], [-3.56, 8.32, 22.83], [-3.68, 6.3, 23.75], [-3.59, 8.71, 25.11], [-3.7, 6.17, 25.8], [-1.97, 7.11, 26.49], [-5.3, 2.76, 43.0], [-7.67, 2.81, 42.63], [-3.42, 6.01, 42.14], [-6.26, 5.24, 41.43], [-6.17, 1.25, 40.44], [-3.64, 5.63, 39.84], [-4.75, 3.71, 39.15], [-7.07, 3.82, 38.87], [-2.8, 7.08, 38.22], [-5.7, 6.2, 37.57], [-5.59, 2.25, 36.62], [-3.11, 6.51, 35.98], [-4.24, 4.59, 35.32], [-6.56, 4.71, 35.03], [-7.69, 2.79, 34.37], [-5.22, 7.0, 33.7], [-5.07, 3.16, 32.78], [-7.91, 2.37, 32.08], [-3.68, 5.49, 31.45], [-6.02, 5.6, 31.07], [-7.09, 3.7, 30.22], [-4.63, 8.04, 29.93], [-4.37, 3.96, 28.94], [-7.19, 3.75, 27.83], [-8.89, 4.83, 43.0], [-2.28, 7.99, 42.63], [-5.22, -1.25, 42.14], [-8.06, -2.02, 41.43], [-9.76, 3.33, 40.44], [-5.44, -1.63, 39.84], [-8.34, 5.78, 39.15], [-10.67, 5.9, 38.87], [-4.6, -0.18, 38.22], [-7.49, -1.06, 37.57], [-9.19, 4.32, 36.62], [-4.91, -0.75, 35.98], [-7.83, 6.67, 35.32], [-8.36, -2.55, 35.03], [-2.3, 7.97, 34.37], [-7.02, -0.17, 33.76], [-8.66, 5.23, 32.76], [-2.61, 7.4, 32.17], [-5.55, -1.79, 31.36], [-7.9, -1.59, 31.22], [-1.84, 8.9, 30.6], [-6.38, 0.8, 30.14], [-8.59, 6.35, 28.82], [-2.08, 7.95, 28.25], [-1.71, 0.68, 43.0], [-4.07, 0.73, 42.63], [-8.81, 0.82, 42.14], [-2.67, 3.17, 41.43], [-2.58, -0.82, 40.44], [-9.03, 0.45, 39.84], [-1.15, 1.63, 39.15], [-3.48, 1.75, 38.87], [-8.19, 1.9, 38.22], [-2.11, 4.13, 37.57], [-2.0, 0.17, 36.62], [-8.5, 1.33, 35.98], [-0.64, 2.52, 35.32], [-2.97, 2.63, 35.03], [-4.1, 0.71, 34.37], [-1.58, 4.99, 33.75], [-1.49, 1.07, 32.83], [-4.39, 0.07, 32.18], [-9.05, 0.42, 31.51], [-2.37, 3.56, 31.16], [-3.54, 1.61, 30.66], [-9.95, 2.94, 30.05], [-1.12, 1.7, 29.01], [-4.02, 1.07, 28.49]], "relaxed_positions_A": [[-7.18, 2.07, 7.4], [-7.19, -0.01, 8.19], [-5.39, 1.04, 8.93], [-7.18, -0.0, 10.34], [-5.39, 1.03, 11.08], [-7.18, 2.07, 11.81], [-5.39, 1.04, 13.28], [-7.19, 2.07, 14.02], [-7.19, 0.0, 14.75], [-7.19, 2.07, 16.22], [-7.19, 0.0, 16.95], [-5.39, 1.04, 17.68], [-7.19, 0.0, 19.15], [-5.39, 1.04, 19.88], [-7.19, 2.07, 20.62], [-5.43, 1.04, 22.03], [-7.16, 2.07, 22.8], [-7.15, 0.01, 23.59], [-7.24, 2.26, 24.89], [-7.23, 0.02, 25.7], [-5.54, 1.01, 26.3], [-8.98, 5.19, 7.4], [-8.98, 3.1, 8.19], [-7.18, 4.15, 8.93], [-8.98, 3.11, 10.34], [-7.19, 4.15, 11.08], [-8.98, 5.18, 11.81], [-7.19, 4.15, 13.28], [-8.98, 5.19, 14.02], [-8.98, 3.11, 14.75], [-8.98, 5.19, 16.22], [-8.98, 3.11, 16.95], [-7.19, 4.15, 17.68], [-8.98, 3.11, 19.15], [-7.19, 4.15, 19.88], [-8.98, 5.19, 20.62], [-7.14, 4.11, 22.14], [-8.98, 5.18, 22.85], [-9.12, 3.17, 23.55], [-8.82, 5.17, 25.19], [-9.13, 3.02, 25.66], [-7.02, 5.53, 27.56], [-3.59, 2.07, 7.4], [-3.59, -0.01, 8.19], [-1.79, 1.04, 8.93], [-3.59, -0.0, 10.34], [-1.8, 1.03, 11.08], [-3.59, 2.07, 11.81], [-1.8, 1.04, 13.28], [-3.59, 2.07, 14.02], [-3.59, 0.0, 14.75], [-3.59, 2.07, 16.22], [-3.59, 0.0, 16.95], [-1.8, 1.04, 17.68], [-3.59, 0.0, 19.15], [-1.8, 1.04, 19.88], [-3.59, 2.07, 20.62], [-1.74, 0.99, 22.09], [-3.55, 2.04, 22.81], [-3.68, 0.04, 23.51], [-3.43, 2.05, 25.19], [-3.7, -0.06, 25.8], [-1.17, 1.54, 27.03], [-5.39, 5.19, 7.4], [-5.39, 3.1, 8.19], [-3.59, 4.15, 8.93], [-5.39, 3.11, 10.34], [-3.6, 4.15, 11.08], [-5.39, 5.18, 11.81], [-3.59, 4.15, 13.28], [-5.39, 5.19, 14.02], [-5.39, 3.11, 14.75], [-5.39, 5.19, 16.22], [-5.39, 3.11, 16.95], [-3.59, 4.15, 17.68], [-5.39, 3.11, 19.15], [-3.59, 4.15, 19.88], [-5.39, 5.19, 20.62], [-3.6, 4.24, 22.1], [-5.4, 5.2, 22.84], [-5.24, 3.03, 23.54], [-5.57, 5.04, 25.04], [-5.3, 2.97, 25.67], [-3.8, 4.22, 26.85], [-5.39, -1.04, 7.4], [-7.19, 6.21, 8.19], [-5.39, 7.26, 8.93], [-7.18, 6.22, 10.34], [-5.39, 7.26, 11.08], [-5.39, -1.04, 11.81], [-5.39, 7.26, 13.28], [-5.39, -1.04, 14.02], [-7.19, 6.22, 14.75], [-5.39, -1.04, 16.22], [-7.19, 6.22, 16.95], [-5.39, 7.26, 17.68], [-7.19, 6.22, 19.15], [-5.39, 7.26, 19.88], [-5.39, -1.04, 20.62], [-5.35, 7.24, 22.1], [-5.37, -1.03, 22.77], [-7.22, 6.25, 23.48], [-5.36, -1.07, 24.99], [-7.17, 6.35, 25.7], [-5.23, 7.3, 26.38], [-8.98, -1.04, 7.4], [-1.8, 9.33, 8.19], [-7.18, -2.08, 8.93], [-10.78, 6.22, 10.34], [-7.19, -2.08, 11.08], [-8.98, -1.04, 11.81], [-7.19, -2.07, 13.28], [-8.98, -1.04, 14.02], [0.0, 0.0, 14.75], [-8.98, -1.04, 16.22], [0.0, 0.0, 16.95], [-7.19, -2.07, 17.68], [0.0, 0.0, 19.15], [-7.19, -2.07, 19.88], [-8.98, -1.04, 20.62], [-7.19, -2.04, 22.05], [-8.95, -1.09, 22.78], [-10.65, 6.13, 23.55], [-8.96, -1.12, 24.89], [-8.93, -3.1, 25.98], [-7.17, -1.91, 26.67], [-1.79, 5.19, 7.4], [-1.8, 3.1, 8.19], [-8.98, 1.04, 8.93], [-1.8, 3.11, 10.34], [-8.99, 1.03, 11.08], [-1.8, 5.18, 11.81], [-8.98, 1.04, 13.28], [-1.8, 5.19, 14.02], [-1.8, 3.11, 14.75], [-1.8, 5.19, 16.22], [-1.8, 3.11, 16.95], [-8.98, 1.04, 17.68], [-1.8, 3.11, 19.15], [-8.98, 1.04, 19.88], [-1.8, 5.19, 20.62], [-8.97, 1.05, 22.12], [-1.82, 5.18, 22.8], [-1.8, 3.04, 23.47], [-1.9, 4.97, 25.02], [-1.61, 3.0, 25.66], [-8.91, 1.01, 26.46], [-3.59, 8.3, 7.4], [-3.59, 6.21, 8.19], [-1.79, 7.26, 8.93], [-3.59, 6.22, 10.34], [-1.8, 7.26, 11.08], [-3.59, 8.3, 11.81], [-1.8, 7.26, 13.28], [-3.59, 8.3, 14.02], [-3.59, 6.22, 14.75], [-3.59, 8.3, 16.22], [-3.59, 6.22, 16.95], [-1.8, 7.26, 17.68], [-3.59, 6.22, 19.15], [-1.8, 7.26, 19.88], [-3.59, 8.3, 20.62], [-1.89, 7.22, 22.07], [-3.55, 8.34, 22.91], [-3.67, 6.34, 23.78], [-3.6, 8.99, 25.07], [-3.66, 6.05, 25.87], [-1.95, 7.21, 26.12], [-5.48, 2.56, 43.22], [-7.84, 2.61, 42.85], [-3.6, 5.81, 42.36], [-6.44, 5.04, 41.65], [-6.34, 1.05, 40.66], [-3.82, 5.43, 40.06], [-4.92, 3.51, 39.37], [-7.25, 3.62, 39.09], [-2.98, 6.88, 38.43], [-5.87, 6.0, 37.78], [-5.77, 2.05, 36.84], [-3.29, 6.32, 36.2], [-4.41, 4.39, 35.54], [-6.74, 4.51, 35.25], [-7.86, 2.59, 34.59], [-5.41, 6.82, 33.93], [-5.24, 2.92, 33.04], [-8.07, 2.23, 32.23], [-4.14, 5.24, 31.55], [-6.5, 4.9, 31.13], [-7.49, 3.21, 29.75], [-4.83, 7.82, 30.23], [-4.63, 3.67, 29.01], [-7.18, 3.78, 27.54], [-9.07, 4.63, 43.22], [-2.45, 7.8, 42.85], [-5.39, -1.45, 42.36], [-8.23, -2.21, 41.65], [-9.94, 3.13, 40.66], [-5.61, -1.83, 40.06], [-8.51, 5.58, 39.37], [-10.84, 5.7, 39.09], [-4.78, -0.38, 38.43], [-7.67, -1.26, 37.78], [-9.36, 4.12, 36.84], [-5.09, -0.94, 36.2], [-8.0, 6.47, 35.54], [-8.53, -2.75, 35.25], [-2.48, 7.77, 34.59], [-7.18, -0.37, 33.95], [-8.87, 5.02, 33.06], [-2.89, 7.1, 32.38], [-5.59, -2.22, 31.59], [-7.98, -1.81, 31.37], [-1.99, 8.66, 30.89], [-6.56, 0.54, 30.35], [-8.55, 5.97, 29.1], [-2.27, 7.99, 28.65], [-1.88, 0.48, 43.22], [-4.25, 0.54, 42.85], [-8.99, 0.62, 42.36], [-2.84, 2.97, 41.65], [-2.75, -1.02, 40.66], [-9.21, 0.25, 40.06], [-1.33, 1.43, 39.37], [-3.66, 1.55, 39.09], [-8.37, 1.7, 38.43], [-2.28, 3.93, 37.78], [-2.18, -0.02, 36.84], [-8.68, 1.13, 36.2], [-0.82, 2.32, 35.54], [-3.14, 2.43, 35.25], [-4.27, 0.51, 34.59], [-1.78, 4.79, 33.93], [-1.66, 0.87, 33.05], [-4.63, -0.17, 32.39], [-9.25, 0.19, 31.74], [-2.63, 3.39, 31.31], [-3.72, 1.36, 30.86], [-10.26, 2.7, 30.34], [-1.26, 1.52, 29.2], [-4.16, 0.77, 28.66]], "largest_force_eV_per_A": 0.062}, "notes_on_the_results": {"warnings": ["The joined cell has rearranged, moving an atom of O in ZrO₂ by 1.8 Å and an atom of Si in YSi₂ by 1.5 Å, and another search could end elsewhere.", "The crystals have begun to react or mix, and the values include that. These atoms have lost at least half of their shortest bonds to their own crystal, and are bonded to the other: 1 O of ZrO₂ (from Zr to Si)."]}, "run_times": ["structure search with the learned potential PET-MAD and D3 (240 atoms): 860 s on 16 vCPUs (AMD EPYC).", "r²SCAN+rVV10 potentials and edges of a bulk crystal in our DFT code (3 atoms): 3 s on 16 vCPUs (AMD EPYC).", "HSE06 band edges of a bulk crystal in our DFT code (3 atoms): 7 s on 16 vCPUs (Intel Xeon).", "r²SCAN+rVV10 relaxation of a slab in our DFT code, 7 runs (72 to 240 atoms): 52 to 2,163 s each on 16 vCPUs (Intel Xeon).", "r²SCAN+rVV10 single point of a slab in our DFT code, 3 runs (240 atoms): 361 to 451 s each on 60 vCPUs (Intel Xeon).", "r²SCAN+rVV10 single point of a slab in our DFT code, 4 runs (72 to 168 atoms): 38 to 232 s each on 16 vCPUs (Intel Xeon)."]}